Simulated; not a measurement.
{"series": "Ideal strengths of rock-salt NbC", "what_changes": "the load", "about": "These values are gathered from the members' own records, and the series may have further members that aren't given here. A pair of members is compared in the methods that have both. The methods disagree on it if two put it in opposite orders, each by more than any stated margin, and it's otherwise too close to tell if one is within that margin. Signs are counted likewise. A percentage is null where the mean size is within the margin. Agreement between methods doesn't show that they're right.", "quantities": [{"quantity": "the peak stress, in GPa", "methods_and_checks": [{"for": ["tension along [1 0 0]", "tension along [1 1 0]", "tension along [1 1 1]"], "about": "The ideal strength is the first peak of the true stress against the engineering strain, along a path that keeps the cell's periodicity and the symmetry that the load leaves. It is an upper bound for a crystal with no defects, and real ones usually fail far below it. Each functional followed its own path in VASP 6.6.1 (a patched build). On the cases calculated so far, the main method missed its check against published measurements, most of them taken from abstracts or at second hand: the limit in tension should be at least the strength of the best whiskers, nanowires and sheets, and was 2.4 times that at the median of 31 axes. But it was over 10% below in 5, mostly fcc metals along [1 1 0], whose measurements are themselves doubtful. Over all, the order was right in 84% of the pairs whose measurements differ by over 30%."}, {"for": ["shear on (0 0 1) along [1 1 0]", "shear on (1 1 0) along [1 -1 0]", "shear on (1 1 1) along [1 1 -2]"], "about": "The ideal strength is the first peak of the true stress against the engineering strain, along a path that keeps the cell's periodicity and the symmetry that the load leaves. It is an upper bound for a crystal with no defects, and real ones usually fail far below it. Each functional followed its own path in VASP 6.6.1 (a patched build). On the cases calculated so far, the main method missed its check against published measurements, most of them taken from abstracts or at second hand: a crystal's lowest limit in shear differed from the stress at an indenter's first pop-in by 38% (1.9 GPa) at the median of 22 crystals, and was the higher in 12, and the order was right in 83% of the pairs whose measurements differ by over 30%."}], "members": [{"member": "tension along [1 0 0]", "note": "In r²SCAN the path becomes unstable at about 5.4% strain and 24.9 GPa, which is 62% of its highest stress, by a soft phonon at q = (0.5, 0, -0.5). Beyond that the crystal would leave this path. It may fail there, or turn into a less symmetric form that carries more, which wasn't followed.", "r2SCAN": 39.8, "PBEsol": 43.1, "RPBE": 36.5}, {"member": "tension along [1 1 0]", "note": "In r²SCAN the path becomes unstable at about 8.5% strain and 32.9 GPa, which is 55% of its highest stress, by a soft phonon at q = (0.5, -0.5, 0). Beyond that the crystal would leave this path. It may fail there, or turn into a less symmetric form that carries more, which wasn't followed.", "r2SCAN": 59.7, "PBEsol": 62.8, "RPBE": 54.6}, {"member": "tension along [1 1 1]", "note": "In r²SCAN the path becomes unstable at about 11.2% strain and 45.9 GPa, which is 57% of its highest stress, by a soft phonon at q = (0, 0.5, -0.5). Beyond that the crystal would leave this path. It may fail there, or turn into a less symmetric form that carries more, which wasn't followed.", "r2SCAN": 80.8, "PBEsol": 78.6, "RPBE": 73.0}, {"member": "shear on (0 0 1) along [1 1 0]", "note": "In r²SCAN the path becomes unstable at about 18.6% strain and 29.7 GPa, which is 88% of its highest stress, by a soft phonon at q = (0.5, 0, 0.5). Beyond that the crystal would leave this path. It may fail there, or turn into a less symmetric form that carries more, which wasn't followed.", "r2SCAN": 33.8, "PBEsol": 33.3, "RPBE": 30.9}, {"member": "shear on (1 1 0) along [1 -1 0]", "note": "In r²SCAN the path becomes unstable at about 9.3% strain and 23.0 GPa, which is 64% of its highest stress, by a soft phonon at q = (0.5, 0, -0.5). Beyond that the crystal would leave this path. It may fail there, or turn into a less symmetric form that carries more, which wasn't followed.", "r2SCAN": 36.0, "PBEsol": 38.9, "RPBE": 33.0}, {"member": "shear on (1 1 1) along [1 1 -2]", "note": "In r²SCAN the path becomes unstable at about 13.9% strain and 30.2 GPa, which is 55% of its highest stress, by a soft phonon at q = (0.5, -0.5, 0). Beyond that the crystal would leave this path. It may fail there, or turn into a less symmetric form that carries more, which wasn't followed.", "r2SCAN": 55.3, "PBEsol": 58.4, "RPBE": 50.5}], "agreement": {"margin": 0.2, "all methods": {"on_each_member's_sign": {"agree": 6, "disagree": 0}, "on_each_pair's_order": {"agree": 15, "disagree": 0}}, "PBEsol against r2SCAN": {"on_each_member's_sign": {"agree": 6, "disagree": 0}, "on_each_pair's_order": {"agree": 15, "disagree": 0}, "mean_difference": 1.62, "mean_absolute_difference_as_percent_of_the_mean_size": 4.9, "mean_absolute_difference_in_changes_between_members_as_percent_of_their_mean_size": 12.0}, "RPBE against r2SCAN": {"on_each_member's_sign": {"agree": 6, "disagree": 0}, "on_each_pair's_order": {"agree": 15, "disagree": 0}, "mean_difference": -4.48, "mean_absolute_difference_as_percent_of_the_mean_size": 8.8, "mean_absolute_difference_in_changes_between_members_as_percent_of_their_mean_size": 10.0}}}, {"quantity": "the strain at the peak, in per cent", "methods_and_checks": [{"for": ["tension along [1 0 0]", "tension along [1 1 0]", "tension along [1 1 1]"], "about": "The ideal strength is the first peak of the true stress against the engineering strain, along a path that keeps the cell's periodicity and the symmetry that the load leaves. It is an upper bound for a crystal with no defects, and real ones usually fail far below it. Each functional followed its own path in VASP 6.6.1 (a patched build). On the cases calculated so far, the main method missed its check against published measurements, most of them taken from abstracts or at second hand: the limit in tension should be at least the strength of the best whiskers, nanowires and sheets, and was 2.4 times that at the median of 31 axes. But it was over 10% below in 5, mostly fcc metals along [1 1 0], whose measurements are themselves doubtful. Over all, the order was right in 84% of the pairs whose measurements differ by over 30%."}, {"for": ["shear on (0 0 1) along [1 1 0]", "shear on (1 1 0) along [1 -1 0]", "shear on (1 1 1) along [1 1 -2]"], "about": "The ideal strength is the first peak of the true stress against the engineering strain, along a path that keeps the cell's periodicity and the symmetry that the load leaves. It is an upper bound for a crystal with no defects, and real ones usually fail far below it. Each functional followed its own path in VASP 6.6.1 (a patched build). On the cases calculated so far, the main method missed its check against published measurements, most of them taken from abstracts or at second hand: a crystal's lowest limit in shear differed from the stress at an indenter's first pop-in by 38% (1.9 GPa) at the median of 22 crystals, and was the higher in 12, and the order was right in 83% of the pairs whose measurements differ by over 30%."}], "members": [{"member": "tension along [1 0 0]", "note": "In r²SCAN the path becomes unstable at about 5.4% strain and 24.9 GPa, which is 62% of its highest stress, by a soft phonon at q = (0.5, 0, -0.5). Beyond that the crystal would leave this path. It may fail there, or turn into a less symmetric form that carries more, which wasn't followed.", "r2SCAN": 15.0, "PBEsol": 15.0, "RPBE": 15.0}, {"member": "tension along [1 1 0]", "note": "In r²SCAN the path becomes unstable at about 8.5% strain and 32.9 GPa, which is 55% of its highest stress, by a soft phonon at q = (0.5, -0.5, 0). Beyond that the crystal would leave this path. It may fail there, or turn into a less symmetric form that carries more, which wasn't followed.", "r2SCAN": 40.0, "PBEsol": 40.0, "RPBE": 37.5}, {"member": "tension along [1 1 1]", "note": "In r²SCAN the path becomes unstable at about 11.2% strain and 45.9 GPa, which is 57% of its highest stress, by a soft phonon at q = (0, 0.5, -0.5). Beyond that the crystal would leave this path. It may fail there, or turn into a less symmetric form that carries more, which wasn't followed.", "r2SCAN": 32.5, "PBEsol": 35.0, "RPBE": 35.0}, {"member": "shear on (0 0 1) along [1 1 0]", "note": "In r²SCAN the path becomes unstable at about 18.6% strain and 29.7 GPa, which is 88% of its highest stress, by a soft phonon at q = (0.5, 0, 0.5). Beyond that the crystal would leave this path. It may fail there, or turn into a less symmetric form that carries more, which wasn't followed.", "r2SCAN": 24.5, "PBEsol": 26.0, "RPBE": 24.5}, {"member": "shear on (1 1 0) along [1 -1 0]", "note": "In r²SCAN the path becomes unstable at about 9.3% strain and 23.0 GPa, which is 64% of its highest stress, by a soft phonon at q = (0.5, 0, -0.5). Beyond that the crystal would leave this path. It may fail there, or turn into a less symmetric form that carries more, which wasn't followed.", "r2SCAN": 21.0, "PBEsol": 21.0, "RPBE": 21.0}, {"member": "shear on (1 1 1) along [1 1 -2]", "note": "In r²SCAN the path becomes unstable at about 13.9% strain and 30.2 GPa, which is 55% of its highest stress, by a soft phonon at q = (0.5, -0.5, 0). Beyond that the crystal would leave this path. It may fail there, or turn into a less symmetric form that carries more, which wasn't followed.", "r2SCAN": 52.5, "PBEsol": 49.0, "RPBE": 49.0}], "agreement": {"margin": 2.0, "all methods": {"on_each_member's_sign": {"agree": 6, "disagree": 0}, "on_each_pair's_order": {"agree": 15, "disagree": 0}}, "PBEsol against r2SCAN": {"on_each_member's_sign": {"agree": 6, "disagree": 0}, "on_each_pair's_order": {"agree": 15, "disagree": 0}, "mean_difference": 0.0833, "mean_absolute_difference_as_percent_of_the_mean_size": 4.0, "mean_absolute_difference_in_changes_between_members_as_percent_of_their_mean_size": 13.7}, "RPBE against r2SCAN": {"on_each_member's_sign": {"agree": 6, "disagree": 0}, "on_each_pair's_order": {"agree": 15, "disagree": 0}, "mean_difference": -0.583, "mean_absolute_difference_as_percent_of_the_mean_size": 4.6, "mean_absolute_difference_in_changes_between_members_as_percent_of_their_mean_size": 14.9}}}]}